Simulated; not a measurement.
{"material": "Fm-3m Ni(111) on P-4m2 InGaSb₂(100) [zincblende (110)]", "family": "metals on semiconductors and insulators", "design": {"substrate": "InGaSb2", "film": "Ni", "fit": 1}, "method": "One abrupt interface between two stoichiometric slabs in vacuum, at 0 K, with the film strained to the substrate. Indices are on the axes of each space group's standard setting. Each crystal was relaxed beforehand in r²SCAN+rVV10 in VASP. The learned potential PET-MAD ranked its faces and endings, and with D3 chose the arrangement, and but for magnetic metals and some other magnets set the film's thinning and inner displacements and each slab's far face, which DFT holds as they are. r²SCAN+rVV10 in our DFT code (PAW, 480 eV, dipole correction) relaxed up to 6 Å on each side of the interface, and the same atoms of each slab alone, for up to three pairs of endings. The values are those of the pair with the highest work of separation less the cost of its two cuts, which is the potential's less what the bare slabs gain in DFT. Band edges are those of the unstrained bulk crystals in HSE06, plus any spin–orbit shift from r²SCAN in VASP, lined up by the atoms' potentials in each slab's middle, and followed to the interface along any field there.", "check_against_measurements": {"summary": "The barriers were compared with published measurements on 249 pairs, whatever face was measured and with a pair's two barriers related by its measured gap, and were 0.45 eV off for electrons and 0.53 for holes (root mean square), with the largest misses on wide gaps. Their differences between two substrates under one metal beat predicting none, though for electrons only narrowly without the gaps of over 5 eV, but those between two metals on one substrate didn't: they were 0.44 eV off against 0.38, though 70% of those measured at 0.2 eV or more had the right sign. The works were compared with those of 62 pairs, mostly from liquid drops on ceramics or glass and then raised by 28% (the median by which the solid metals' calculated surface energies exceed their liquids' measured surface tensions), and were 0.76 J/m² too high on average, most of all on nitrides, SiC and diamond, and their differences were worse than predicting none (1.04 against 0.54 J/m²). The dipole is unchecked. Where two metals' barriers were calculated to differ by 0.65 eV or more, the measured difference was typically a third of that, so a ranking of metals is the calculation's, and may not hold in real contacts. The 25 electron barriers that were calculated at 0.6 eV or less, with 1.5 eV or more for holes, were 0.5 eV too low on average. About a fifth of the library was added after this comparison: most of its magnets, ordered alloys and semimetals, every crystal of over 24 atoms, and those with Pr, Nd or a noble gas. Eleven electron barriers with those metals, seven of them Cr's, were then 0.77 eV off, or 0.43 without Cr on BN, which was 2.2 eV too low. Three more were stopped unfinished.", "properties": {"electron barrier": {"bar": "missed, with an error in a change of substrate of 0.63 eV, against a bar of 0.40 and 1.31 for predicting no change", "least_change_taken_as_resolved": "0.65 eV"}, "hole barrier": {"bar": "missed, with an error in a change of substrate of 0.80 eV, against a bar of 0.40 and 1.71 for predicting no change", "least_change_taken_as_resolved": "0.8 eV"}}, "failed": {"a barrier's change between two metals on one substrate": "an error of 0.44 eV, against a bar of 0.40 and 0.38 for predicting no change", "work of separation": "an error in a change of 1.04 J/m², against a bar of 0.45 and 0.54 for predicting no change"}}, "known_limit": "Against measurements of liquid metals on crystals with a gap, this method's works of separation did worse than predicting no change. They are those of ideal, clean faces, and can be many times the measured ones, above all on diamond, SiC and nitrides.", "warnings": ["Under this face, InGaSb₂'s ordered cell has planes with unlike shares of In and Ga, where a random alloy's are alike. So its bare levels and the values belong to this ordering and ending, and needn't be the alloy's.", "InGaSb₂ is a small ordered cell, which stands for a crystal whose mixed atoms are usually disordered. Its gap and band edges may differ from a random one's by a few tenths of an eV.", "Nothing tests how far the two crystals would react in time, or whether this interface could be grown. Other faces, endings or oxygen contents can give very different values."], "caution": "Some of these results are doubtful; see the notes after them.", "substrate": {"formula": "InGaSb2", "space_group": "P-4m2", "lattice_lengths_A": [4.445, 4.445, 6.388], "face": "(100)", "cells_in_the_ending": 1, "outer_planes_before_relaxing": "GaSb, InSb at 2.2 Å", "on_the_relaxed_bare_face": "each element's outermost atom lies at a depth of 0.0 Å for Sb, 0.9 Å for Ga and 2.4 Å for In", "hse06_gap_eV": 0.11, "r2scan_rvv10_gap_without_spin_orbit_coupling_eV": 0.06, "spin_orbit_coupling_included": true, "bare_ionisation_energy_eV": 4.59, "bare_electron_affinity_eV": 4.47}, "film": {"formula": "Ni", "space_group": "Fm-3m", "lattice_lengths_A": [3.469, 3.469, 3.469], "face": "(111)", "cells_in_the_ending": 1, "outer_planes_before_relaxing": "Ni, Ni at 2.0 Å", "note": "The lattice lengths are the unstrained crystal's, and the bare levels the strained film's.", "bare_work_function_eV": 4.99}, "fit": "11 cells of Ni(111) on 2 of InGaSb₂(100), with [2-31] along [001], in 56.8 Å² and 106 atoms; the film is strained by +2.4% and −3.2% in the plane and +0.5% along its normal", "values": {"electron_barrier_eV": -0.1, "hole_barrier_eV": 0.21, "work_of_separation_J_per_m2": 2.0, "shortest_distance_across_A": 2.33, "interface_dipole_eV": 0.61}, "standard_errors": {"electron_barrier_eV": 0.2, "hole_barrier_eV": 0.2, "interface_dipole_eV": 0.2}, "definitions": {"electron_barrier_eV": "The substrate's conduction edge less the Fermi level.", "hole_barrier_eV": "The Fermi level less the substrate's valence edge.", "work_of_separation_J_per_m2": "The energy to part the interface into two relaxed slabs, with the film still strained.", "shortest_distance_across_A": "The shortest distance between an atom of the substrate and one of the film.", "interface_dipole_eV": "How far joining raises the film's levels against the substrate's, from where a common vacuum level puts them.", "standard_errors": "Rough allowances for tied endings, a field in a slab, charge in r²SCAN's bands or a semimetal's gap on the k-mesh. They aren't statistical, and leave out the method's own error."}, "search": ["the learned potential PET-MAD, with D3's dispersion, relaxed 32 placings of 2 pairs of endings, and has a work of separation of 2.37 J/m² for this one", "InGaSb₂ ends, before relaxing and in one cell of its face, in GaSb, InSb at 2.2 Å", "InGaSb₂'s indices are on its ordered cell's axes, and its (100) is the (110) face of its parent zincblende", "in the search, ferromagnetic Ni kept its bulk's structure throughout"], "other_endings": ["in the same DFT with InGaSb₂ ending in InSb, GaSb at 2.2 Å, which ranks 0.08 J/m² behind: electron barrier −0.10 eV, hole barrier 0.21 eV, dipole +0.77 eV and work of separation 1.93 J/m², with a bare ionisation energy of 4.44 eV for InGaSb₂ and Ni–Sb nearest across (its joined cell's furthest atom, of In, moved 0.54 Å; less sure, for charge in r²SCAN's own bands and a negative barrier)"], "bonding": "shortest distance across 2.33 Å (Ni–Ga, the film's atom first); contacts within 1.17 times their covalent radii and 0.7 Å of both atoms' shortest: Ni–Ga 10.6 per nm² at 2.33–2.55 Å, Ni–Sb 10.6 per nm² at 2.46–2.65 Å", "structure": {"cell_A": [[0.0, 6.388, 0.0], [-8.889, 0.0, 0.0], [0.0, 0.0, 46.08]], "symbols": "In Sb Ga Sb In Sb Ga Sb In Sb Ga Sb In Sb Ga Sb In Sb Ga Sb In Sb Ga Sb In Sb Ga Sb In Sb Ga Sb In Sb Ga Sb In Sb Ga Sb Ni Ni Ni Ni Ni Ni Ni Ni Ni Ni Ni Ni Ni Ni Ni Ni Ni Ni Ni Ni Ni Ni Ni Ni Ni Ni Ni Ni Ni Ni Ni Ni Ni Ni Ni Ni Ni Ni Ni Ni Ni Ni Ni Ni Ni Ni Ni Ni Ni Ni Ni Ni Ni Ni Ni Ni Ni Ni Ni Ni Ni Ni Ni Ni Ni Ni", "substrate_atoms": 40, "positions_from_the_learned_potential_A": [[-4.45, 5.94, 7.64], [-2.23, 4.46, 6.89], [-2.22, 3.25, 9.27], [-4.44, 1.75, 9.33], [-4.44, 0.0, 11.55], [-2.22, 4.68, 11.55], [-2.22, 3.19, 13.77], [-4.44, 1.71, 13.77], [-4.44, 0.0, 16.0], [-2.22, 4.68, 16.0], [-2.22, 3.19, 18.22], [-4.44, 1.71, 18.22], [-4.44, 0.0, 20.44], [-2.22, 4.68, 20.44], [-2.16, 3.22, 22.66], [-4.41, 1.79, 22.61], [-4.41, 6.31, 24.64], [-2.21, 4.62, 24.95], [-2.5, 3.23, 27.21], [-4.63, 1.27, 27.12], [-0.01, 5.94, 7.64], [-6.67, 4.46, 6.89], [-6.66, 3.25, 9.27], [-8.89, 1.75, 9.33], [0.0, 0.0, 11.55], [-6.67, 4.68, 11.55], [-6.67, 3.19, 13.77], [0.0, 1.71, 13.77], [0.0, 0.0, 16.0], [-6.67, 4.68, 16.0], [-6.67, 3.19, 18.22], [0.0, 1.71, 18.22], [0.0, 0.0, 20.44], [-6.67, 4.68, 20.44], [-6.74, 3.1, 22.6], [-0.04, 1.62, 22.74], [-0.02, 0.03, 25.12], [-6.68, 4.73, 24.72], [-6.49, 4.15, 27.26], [-8.7, 2.15, 27.06], [-1.66, 5.42, 39.19], [-0.58, 6.38, 37.18], [-0.31, 5.03, 35.16], [-1.66, 5.42, 33.15], [-0.58, 6.38, 31.14], [-0.31, 5.03, 29.13], [-3.28, 0.77, 39.19], [-2.2, 1.74, 37.18], [-1.93, 0.38, 35.16], [-3.28, 0.77, 33.15], [-2.2, 1.74, 31.14], [-1.93, 0.38, 29.13], [-2.47, 3.09, 39.19], [-1.39, 4.06, 37.18], [-1.12, 2.71, 35.16], [-2.47, 3.09, 33.15], [-1.39, 4.06, 31.14], [-1.12, 2.71, 29.13], [-5.7, 0.19, 39.19], [-4.62, 1.16, 37.18], [-4.35, 6.19, 35.16], [-5.7, 0.19, 33.15], [-4.62, 1.16, 31.14], [-4.35, 6.19, 29.13], [-4.89, 2.51, 39.19], [-3.81, 3.48, 37.18], [-3.55, 2.13, 35.16], [-4.89, 2.51, 33.15], [-3.81, 3.48, 31.14], [-3.55, 2.13, 29.13], [-4.08, 4.84, 39.19], [-3.01, 5.8, 37.18], [-2.74, 4.45, 35.16], [-4.08, 4.84, 33.15], [-3.01, 5.8, 31.14], [-2.74, 4.45, 29.13], [-8.12, 6.0, 39.19], [-7.05, 0.58, 37.18], [-6.78, 5.61, 35.16], [-8.12, 6.0, 33.15], [-7.05, 0.58, 31.14], [-6.78, 5.61, 29.13], [-7.32, 1.93, 39.19], [-6.24, 2.9, 37.18], [-5.97, 1.55, 35.16], [-7.32, 1.93, 33.15], [-6.24, 2.9, 31.14], [-5.97, 1.55, 29.13], [-6.51, 4.26, 39.19], [-5.43, 5.22, 37.18], [-5.16, 3.87, 35.16], [-6.51, 4.26, 33.15], [-5.43, 5.22, 31.14], [-5.16, 3.87, 29.13], [-0.85, 1.35, 39.19], [-8.66, 2.32, 37.18], [-8.39, 0.96, 35.16], [-0.85, 1.35, 33.15], [-8.66, 2.32, 31.14], [-8.39, 0.96, 29.13], [-0.04, 3.67, 39.19], [-7.86, 4.64, 37.18], [-7.59, 3.29, 35.16], [-0.04, 3.67, 33.15], [-7.86, 4.64, 31.14], [-7.59, 3.29, 29.13]], "relaxed_positions_A": [[-4.45, 5.94, 7.64], [-2.23, 4.46, 6.89], [-2.22, 3.25, 9.27], [-4.44, 1.75, 9.33], [-4.44, 0.0, 11.55], [-2.22, 4.68, 11.55], [-2.22, 3.19, 13.77], [-4.44, 1.71, 13.77], [-4.44, 0.0, 16.0], [-2.22, 4.68, 16.0], [-2.22, 3.19, 18.22], [-4.44, 1.71, 18.22], [-4.44, 0.0, 20.44], [-2.22, 4.68, 20.44], [-2.17, 3.22, 22.66], [-4.42, 1.77, 22.63], [-4.39, 6.33, 24.71], [-2.21, 4.62, 24.95], [-2.5, 3.26, 27.23], [-4.7, 1.47, 27.06], [-0.01, 5.94, 7.64], [-6.67, 4.46, 6.89], [-6.66, 3.25, 9.27], [-8.89, 1.75, 9.33], [0.0, 0.0, 11.55], [-6.67, 4.68, 11.55], [-6.67, 3.19, 13.77], [0.0, 1.71, 13.77], [0.0, 0.0, 16.0], [-6.67, 4.68, 16.0], [-6.67, 3.19, 18.22], [0.0, 1.71, 18.22], [0.0, 0.0, 20.44], [-6.67, 4.68, 20.44], [-6.72, 3.13, 22.62], [-0.03, 1.64, 22.72], [-0.02, 0.02, 25.08], [-6.67, 4.74, 24.75], [-6.44, 3.88, 27.21], [-8.74, 2.05, 27.08], [-1.61, 5.49, 39.19], [-0.53, 6.45, 37.18], [-0.26, 5.1, 35.17], [-1.65, 5.44, 33.17], [-0.6, 6.37, 31.17], [-0.35, 4.99, 29.16], [-3.22, 0.84, 39.19], [-2.15, 1.81, 37.18], [-1.88, 0.45, 35.17], [-3.26, 0.81, 33.17], [-2.2, 1.73, 31.18], [-1.94, 0.33, 29.18], [-2.42, 3.16, 39.19], [-1.34, 4.13, 37.18], [-1.07, 2.78, 35.17], [-2.44, 3.12, 33.16], [-1.4, 4.05, 31.17], [-1.15, 2.67, 29.16], [-5.65, 0.26, 39.19], [-4.57, 1.23, 37.18], [-4.3, 6.26, 35.17], [-5.67, 0.22, 33.16], [-4.64, 1.16, 31.15], [-4.36, 6.17, 29.08], [-4.84, 2.58, 39.19], [-3.76, 3.55, 37.18], [-3.49, 2.2, 35.17], [-4.87, 2.54, 33.16], [-3.82, 3.48, 31.17], [-3.53, 2.1, 29.16], [-4.03, 4.91, 39.19], [-2.96, 5.87, 37.18], [-2.69, 4.52, 35.17], [-4.06, 4.87, 33.16], [-3.03, 5.81, 31.17], [-2.75, 4.46, 29.21], [-8.07, 6.07, 39.19], [-7.0, 0.65, 37.18], [-6.73, 5.68, 35.17], [-8.11, 6.02, 33.16], [-7.05, 0.56, 31.16], [-6.8, 5.54, 29.1], [-7.27, 2.0, 39.19], [-6.19, 2.97, 37.18], [-5.92, 1.61, 35.17], [-7.29, 1.96, 33.16], [-6.24, 2.9, 31.16], [-6.04, 1.48, 29.16], [-6.46, 4.32, 39.19], [-5.38, 5.29, 37.18], [-5.11, 3.94, 35.17], [-6.49, 4.29, 33.15], [-5.43, 5.22, 31.13], [-5.14, 3.84, 29.16], [-0.8, 1.42, 39.19], [-8.61, 2.39, 37.18], [-8.34, 1.03, 35.17], [-0.83, 1.38, 33.17], [-8.66, 2.31, 31.17], [-8.42, 0.85, 29.2], [0.01, 3.74, 39.19], [-7.8, 4.71, 37.18], [-7.54, 3.36, 35.17], [-0.02, 3.7, 33.16], [-7.85, 4.64, 31.14], [-7.64, 3.24, 29.15]], "largest_force_eV_per_A": 0.024}, "notes_on_the_results": {"warnings": ["r²SCAN inverts InGaSb₂'s bands, at least with spin–orbit coupling, so its shifts are those of its p and s levels at Γ, which were told apart once beforehand. Its edges are less sure for that.", "The Fermi level has reached r²SCAN's own conduction band, whose carriers hold it back, so the barriers are less sure. The edges are read just behind the relaxed atoms.", "A negative barrier's size isn't reliable, since the edges were corrected after the charge had settled, and the k-mesh misses the band's extremum. It means that there is little or no barrier, and that the other is about the gap."]}, "run_times": ["structure search with the learned potential PET-MAD and D3 (106 atoms): 158 s on 16 vCPUs (Intel Xeon).", "r²SCAN+rVV10 potentials and edges of a bulk crystal in our DFT code (4 atoms): 4 s on 16 vCPUs (AMD EPYC).", "HSE06 band edges of a bulk crystal in our DFT code (4 atoms): 6 s on 16 vCPUs (AMD EPYC).", "r²SCAN+rVV10 relaxation of a slab in our DFT code, 5 runs (40 to 106 atoms): 51 to 2,684 s each on 16 vCPUs (AMD EPYC).", "r²SCAN+rVV10 single point of a slab in our DFT code, 2 runs (106 atoms): 479 to 822 s each on 60 vCPUs (AMD EPYC).", "r²SCAN+rVV10 single point of a slab in our DFT code, 3 runs (40 to 66 atoms): 58 to 128 s each on 16 vCPUs (AMD EPYC)."]}